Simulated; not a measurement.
{"material": "P-6m2 WN(0001) on Pnma SrV₂O₆(001)", "family": "metals on semiconductors and insulators", "design": {"substrate": "SrV2O6", "film": "WN", "fit": 1}, "method": "One abrupt interface between two stoichiometric slabs in vacuum, at 0 K, with the film strained to the substrate. Indices are on the axes of each space group's standard setting. Each crystal was relaxed beforehand in r²SCAN+rVV10 in VASP. The learned potential PET-MAD ranked its faces and endings, and with D3 chose the arrangement, and but for magnetic metals and some other magnets set the film's thinning and inner displacements and each slab's far face, which DFT holds as they are. r²SCAN+rVV10 in our DFT code (PAW, 480 eV, dipole correction) relaxed up to 6 Å on each side of the interface, and the same atoms of each slab alone, for up to three pairs of endings. The values are those of the pair with the highest work of separation less the cost of its two cuts, which is the potential's less what the bare slabs gain in DFT. Band edges are those of the unstrained bulk crystals in HSE06, plus any spin–orbit shift from r²SCAN in VASP, lined up by the atoms' potentials in each slab's middle, and followed to the interface along any field there.", "check_against_measurements": {"summary": "The barriers were compared with published measurements on 249 pairs, whatever face was measured and with a pair's two barriers related by its measured gap, and were 0.45 eV off for electrons and 0.53 for holes (root mean square), with the largest misses on wide gaps. Their differences between two substrates under one metal beat predicting none, though for electrons only narrowly without the gaps of over 5 eV, but those between two metals on one substrate didn't: they were 0.44 eV off against 0.38, though 70% of those measured at 0.2 eV or more had the right sign. The works were compared with those of 62 pairs, mostly from liquid drops on ceramics or glass and then raised by 28% (the median by which the solid metals' calculated surface energies exceed their liquids' measured surface tensions), and were 0.76 J/m² too high on average, most of all on nitrides, SiC and diamond, and their differences were worse than predicting none (1.04 against 0.54 J/m²). The dipole is unchecked. Where two metals' barriers were calculated to differ by 0.65 eV or more, the measured difference was typically a third of that, so a ranking of metals is the calculation's, and may not hold in real contacts. The 25 electron barriers that were calculated at 0.6 eV or less, with 1.5 eV or more for holes, were 0.5 eV too low on average. About a fifth of the library was added after this comparison: most of its magnets, ordered alloys and semimetals, every crystal of over 24 atoms, and those with Pr, Nd or a noble gas. Eleven electron barriers with those metals, seven of them Cr's, were then 0.77 eV off, or 0.43 without Cr on BN, which was 2.2 eV too low. Three more were stopped unfinished.", "properties": {"electron barrier": {"bar": "missed, with an error in a change of substrate of 0.63 eV, against a bar of 0.40 and 1.31 for predicting no change", "least_change_taken_as_resolved": "0.65 eV"}, "hole barrier": {"bar": "missed, with an error in a change of substrate of 0.80 eV, against a bar of 0.40 and 1.71 for predicting no change", "least_change_taken_as_resolved": "0.8 eV"}}, "failed": {"a barrier's change between two metals on one substrate": "an error of 0.44 eV, against a bar of 0.40 and 0.38 for predicting no change", "work of separation": "an error in a change of 1.04 J/m², against a bar of 0.45 and 0.54 for predicting no change"}}, "known_limit": "Against measurements of liquid metals on crystals with a gap, this method's works of separation did worse than predicting no change. They are those of ideal, clean faces, and can be many times the measured ones, above all on diamond, SiC and nitrides.", "warnings": ["Only those faces of SrV₂O₆ that have small cells were tried, so it may have one of lower energy.", "Nothing tests how far the two crystals would react in time, or whether this interface could be grown. Other faces, endings or oxygen contents can give very different values."], "caution": "Some of these results are doubtful; see the notes after them.", "substrate": {"formula": "SrV2O6", "space_group": "Pnma", "lattice_lengths_A": [9.663, 3.646, 12.536], "face": "(001)", "cells_in_the_ending": 1, "outer_planes_before_relaxing": "O, VO₂ at 0.7 Å, SrVO at 1.2 Å, O at 2.4 Å", "on_the_relaxed_bare_face": "each element's outermost atom lies at a depth of 0.0 Å for O, 0.7 Å for V and 1.2 Å for Sr", "hse06_gap_eV": 4.21, "r2scan_rvv10_gap_without_spin_orbit_coupling_eV": 2.97, "spin_orbit_coupling_included": true, "bare_ionisation_energy_eV": 8.21, "bare_electron_affinity_eV": 4.0}, "film": {"formula": "WN", "space_group": "P-6m2", "lattice_lengths_A": [2.845, 2.845, 2.888], "face": "(0001)", "cells_in_the_ending": 1, "outer_planes_before_relaxing": "W, N at 1.4 Å, W at 2.9 Å", "on_the_relaxed_bare_face": "each element's outermost atom lies at a depth of 0.0 Å for W and 1.4 Å for N", "note": "The lattice lengths are the unstrained crystal's, and the bare levels the strained film's.", "bare_work_function_eV": 5.34}, "fit": "10 cells of WN(0001) on 2 of SrV₂O₆(001), with [41-50] along [010], in 70.5 Å² and 188 atoms; the film is strained by +4.8% and −4.1% in the plane and −0.2% along its normal", "values": {"electron_barrier_eV": 0.53, "hole_barrier_eV": 3.68, "work_of_separation_J_per_m2": 2.36, "shortest_distance_across_A": 1.83, "interface_dipole_eV": 0.8}, "standard_errors": {"electron_barrier_eV": 0.2, "hole_barrier_eV": 0.2, "interface_dipole_eV": 0.2}, "definitions": {"electron_barrier_eV": "The substrate's conduction edge less the Fermi level.", "hole_barrier_eV": "The Fermi level less the substrate's valence edge.", "work_of_separation_J_per_m2": "The energy to part the interface into two relaxed slabs, with the film still strained.", "shortest_distance_across_A": "The shortest distance between an atom of the substrate and one of the film.", "interface_dipole_eV": "How far joining raises the film's levels against the substrate's, from where a common vacuum level puts them.", "standard_errors": "Rough allowances for tied endings, a field in a slab, charge in r²SCAN's bands or a semimetal's gap on the k-mesh. They aren't statistical, and leave out the method's own error."}, "search": ["the learned potential PET-MAD, with D3's dispersion, relaxed 32 placings of 2 pairs of endings, and has a work of separation of 2.24 J/m² for this one", "SrV₂O₆ ends, before relaxing and in one cell of its face, in O, VO₂ at 0.7 Å, SrVO at 1.2 Å, O at 2.4 Å", "WN ends, before relaxing and in one cell of its face, in W, N at 1.4 Å, W at 2.9 Å"], "other_endings": [], "bonding": "shortest distance across 1.83 Å (W–O, the film's atom first); contacts within 1.17 times their covalent radii and 0.7 Å of both atoms' shortest: W–O 12.8 per nm² at 1.83–2.11 Å, W–V 1.4 per nm² at 2.48 Å, W–Sr 1.4 per nm² at 3.33 Å", "structure": {"cell_A": [[-7.292, 0.0, 0.0], [-3.646, -9.663, 0.0], [0.0, 0.0, 43.2]], "symbols": "O O V O O Sr V O O O O V Sr O O V O O O O V O O Sr V O O O O V Sr O O V O O O O V O O Sr V O O O O V Sr O O V O O O O V O O Sr V O O O O V Sr O O V O O O O V O O Sr V O O O O V Sr O O V O O O O V O O Sr V O O O O V Sr O O V O O N W N W N W N W N W N W N W N W N W N W N W N W N W N W N W N W N W N W N W N W N W N W N W N W N W N W N W N W N W N W N W N W N W N W N W N W N W N W N W N W", "substrate_atoms": 108, "positions_from_the_learned_potential_A": [[-6.38, -3.91, 6.77], [-4.56, -1.82, 7.17], [-6.38, -2.41, 7.48], [-6.38, -0.29, 7.5], [-4.55, -7.94, 7.54], [-6.38, -6.16, 7.96], [-4.55, -9.6, 7.92], [-6.38, -2.7, 9.07], [-4.56, -5.14, 9.43], [-4.55, -0.17, 9.56], [-6.38, -7.54, 9.97], [-4.56, -4.8, 11.04], [-6.38, -1.24, 11.08], [-4.56, -3.16, 11.28], [-6.38, -5.14, 11.51], [-6.38, -7.19, 11.54], [-4.56, -6.7, 11.83], [-6.38, -8.67, 12.35], [-4.56, -1.0, 12.91], [-6.38, -2.95, 13.46], [-4.56, -2.47, 13.74], [-4.56, -4.52, 13.75], [-6.38, -6.52, 13.96], [-4.56, -8.39, 14.15], [-6.38, -4.86, 14.21], [-4.56, -2.1, 15.32], [-6.38, -9.4, 15.69], [-6.38, -4.57, 15.84], [-4.56, -6.93, 16.21], [-6.38, -0.03, 17.32], [-4.56, -3.56, 17.38], [-6.38, -1.68, 17.57], [-4.56, -9.35, 17.78], [-4.56, -7.3, 17.78], [-6.38, -7.78, 18.07], [-4.56, -5.83, 18.62], [-6.38, -3.83, 19.18], [-4.56, -1.88, 19.73], [-6.36, -2.38, 20.03], [-6.37, -0.32, 20.2], [-4.53, -7.98, 20.24], [-6.38, -6.07, 20.32], [-4.59, -9.63, 20.45], [-6.33, -2.77, 21.6], [-4.26, -4.98, 22.22], [-4.36, -0.27, 22.12], [-6.18, -7.37, 22.39], [-4.53, -4.7, 23.82], [-6.41, -0.87, 23.27], [-4.71, -2.97, 24.51], [-6.39, -5.0, 23.9], [-6.19, -6.99, 23.94], [-4.56, -6.4, 24.7], [-5.72, -8.74, 24.61], [-2.73, -3.91, 6.77], [-0.91, -1.82, 7.17], [-2.73, -2.41, 7.48], [-2.73, -0.29, 7.5], [-8.2, -7.94, 7.54], [-2.73, -6.16, 7.96], [-8.2, -9.6, 7.92], [-2.73, -2.7, 9.07], [-8.2, -5.14, 9.43], [-0.91, -0.17, 9.56], [-10.02, -7.54, 9.97], [-8.2, -4.8, 11.04], [-2.73, -1.24, 11.08], [-8.2, -3.16, 11.28], [-2.73, -5.14, 11.51], [-2.74, -7.19, 11.54], [-8.2, -6.7, 11.83], [-10.03, -8.67, 12.35], [-0.91, -1.0, 12.91], [-2.73, -2.95, 13.46], [-8.2, -2.47, 13.74], [-8.2, -4.52, 13.75], [-2.73, -6.52, 13.96], [-8.2, -8.39, 14.15], [-2.73, -4.86, 14.21], [-0.91, -2.1, 15.32], [-10.03, -9.4, 15.69], [-2.73, -4.57, 15.84], [-8.2, -6.93, 16.21], [-2.73, -0.03, 17.32], [-8.2, -3.56, 17.38], [-2.73, -1.68, 17.57], [-8.2, -9.35, 17.78], [-8.2, -7.3, 17.78], [-10.03, -7.78, 18.07], [-8.2, -5.83, 18.62], [-2.73, -3.83, 19.18], [-0.89, -1.88, 19.72], [-2.72, -2.36, 19.98], [-2.74, -0.3, 19.93], [-8.21, -7.98, 20.29], [-2.77, -6.15, 20.36], [-8.16, -9.62, 20.49], [-2.72, -2.73, 21.56], [-8.33, -5.27, 21.92], [-1.11, -0.28, 22.06], [-10.15, -7.94, 23.24], [-8.22, -5.1, 23.54], [-2.71, -1.45, 23.63], [-7.99, -3.16, 23.9], [-2.63, -4.86, 24.48], [-2.65, -6.86, 24.44], [-7.98, -6.89, 24.52], [-9.45, -9.62, 25.57], [-6.3, -2.67, 36.43], [-4.69, -3.06, 35.32], [-6.24, -2.84, 33.77], [-4.64, -3.22, 32.41], [-6.23, -2.87, 31.0], [-4.67, -3.18, 29.54], [-6.24, -2.84, 28.18], [-4.71, -3.12, 26.55], [-1.2, -0.74, 36.43], [-6.88, -1.13, 35.32], [-1.13, -0.91, 33.77], [-6.83, -1.28, 32.41], [-1.13, -0.93, 31.02], [-6.81, -1.28, 29.6], [-1.12, -0.87, 28.32], [-6.93, -1.2, 26.79], [-3.75, -1.7, 36.43], [-2.14, -2.1, 35.32], [-3.69, -1.88, 33.77], [-2.09, -2.25, 32.41], [-3.68, -1.91, 31.01], [-2.11, -2.23, 29.59], [-3.75, -1.85, 28.21], [-2.1, -2.07, 26.86], [-4.48, -7.5, 36.43], [-10.16, -7.9, 35.32], [-4.41, -7.67, 33.77], [-10.11, -8.05, 32.41], [-4.4, -7.67, 30.99], [-10.12, -7.98, 29.56], [-4.43, -7.64, 28.15], [-10.11, -8.03, 26.78], [-7.03, -8.47, 36.43], [-5.42, -8.86, 35.32], [-6.97, -8.64, 33.77], [-5.37, -9.01, 32.41], [-6.96, -8.65, 31.02], [-5.36, -8.96, 29.57], [-6.93, -8.67, 28.26], [-5.56, -8.9, 26.43], [-9.59, -9.43, 36.43], [-4.33, -0.17, 35.32], [-9.52, -9.61, 33.77], [-4.28, -0.32, 32.41], [-9.51, -9.62, 31.02], [-4.27, -0.28, 29.6], [-9.52, -9.57, 28.31], [-4.28, -0.28, 26.85], [-6.67, -5.57, 36.43], [-5.06, -5.96, 35.32], [-6.6, -5.74, 33.77], [-5.0, -6.11, 32.41], [-6.59, -5.77, 30.99], [-5.02, -6.06, 29.52], [-6.6, -5.73, 28.18], [-5.01, -6.01, 26.66], [-9.22, -6.53, 36.43], [-7.61, -6.93, 35.32], [-9.15, -6.71, 33.77], [-7.56, -7.08, 32.41], [-9.14, -6.72, 30.98], [-7.55, -7.07, 29.52], [-9.14, -6.66, 28.18], [-7.74, -6.57, 26.53], [-1.56, -3.63, 36.43], [-7.25, -4.03, 35.32], [-1.5, -3.81, 33.77], [-7.19, -4.18, 32.41], [-1.49, -3.84, 31.0], [-7.2, -4.15, 29.49], [-1.53, -3.77, 28.28], [-7.28, -3.5, 25.58], [-4.12, -4.6, 36.43], [-2.51, -5.0, 35.32], [-4.05, -4.77, 33.77], [-2.45, -5.15, 32.41], [-4.05, -4.8, 30.98], [-2.48, -5.11, 29.53], [-4.07, -4.7, 28.11], [-2.3, -4.74, 26.55]], "relaxed_positions_A": [[-6.38, -3.91, 6.77], [-4.56, -1.82, 7.17], [-6.38, -2.41, 7.48], [-6.38, -0.29, 7.5], [-4.55, -7.94, 7.54], [-6.38, -6.16, 7.96], [-4.55, -9.6, 7.92], [-6.38, -2.7, 9.07], [-4.56, -5.14, 9.43], [-4.55, -0.17, 9.56], [-6.38, -7.54, 9.97], [-4.56, -4.8, 11.04], [-6.38, -1.24, 11.08], [-4.56, -3.16, 11.28], [-6.38, -5.14, 11.51], [-6.38, -7.19, 11.54], [-4.56, -6.7, 11.83], [-6.38, -8.67, 12.35], [-4.56, -1.0, 12.91], [-6.38, -2.95, 13.46], [-4.56, -2.47, 13.74], [-4.56, -4.52, 13.75], [-6.38, -6.52, 13.96], [-4.56, -8.39, 14.15], [-6.38, -4.86, 14.21], [-4.56, -2.1, 15.32], [-6.38, -9.4, 15.69], [-6.38, -4.57, 15.84], [-4.56, -6.93, 16.21], [-6.38, -0.03, 17.32], [-4.56, -3.56, 17.38], [-6.38, -1.68, 17.57], [-4.56, -9.35, 17.78], [-4.56, -7.3, 17.78], [-6.38, -7.78, 18.07], [-4.56, -5.83, 18.62], [-6.38, -3.83, 19.18], [-4.55, -1.89, 19.73], [-6.36, -2.37, 20.03], [-6.36, -0.33, 20.15], [-4.54, -7.97, 20.21], [-6.4, -6.04, 20.36], [-4.58, -9.63, 20.44], [-6.34, -2.77, 21.6], [-4.15, -4.96, 22.21], [-4.38, -0.27, 22.12], [-6.2, -7.43, 22.34], [-4.51, -4.64, 23.79], [-6.39, -0.89, 23.33], [-4.61, -2.96, 24.5], [-6.34, -5.0, 23.67], [-6.27, -6.96, 23.87], [-4.62, -6.33, 24.64], [-5.79, -8.69, 24.6], [-2.73, -3.91, 6.77], [-0.91, -1.82, 7.17], [-2.73, -2.41, 7.48], [-2.73, -0.29, 7.5], [-8.2, -7.94, 7.54], [-2.73, -6.16, 7.96], [-8.2, -9.6, 7.92], [-2.73, -2.7, 9.07], [-8.2, -5.14, 9.43], [-0.91, -0.17, 9.56], [-10.02, -7.54, 9.97], [-8.2, -4.8, 11.04], [-2.73, -1.24, 11.08], [-8.2, -3.16, 11.28], [-2.73, -5.14, 11.51], [-2.74, -7.19, 11.54], [-8.2, -6.7, 11.83], [-10.03, -8.67, 12.35], [-0.91, -1.0, 12.91], [-2.73, -2.95, 13.46], [-8.2, -2.47, 13.74], [-8.2, -4.52, 13.75], [-2.73, -6.52, 13.96], [-8.2, -8.39, 14.15], [-2.73, -4.86, 14.21], [-0.91, -2.1, 15.32], [-10.03, -9.4, 15.69], [-2.73, -4.57, 15.84], [-8.2, -6.93, 16.21], [-2.73, -0.03, 17.32], [-8.2, -3.56, 17.38], [-2.73, -1.68, 17.57], [-8.2, -9.35, 17.78], [-8.2, -7.3, 17.78], [-10.03, -7.78, 18.07], [-8.2, -5.83, 18.62], [-2.73, -3.83, 19.18], [-0.89, -1.89, 19.72], [-2.72, -2.36, 20.0], [-2.73, -0.3, 19.92], [-8.22, -7.97, 20.26], [-2.78, -6.17, 20.38], [-8.15, -9.62, 20.49], [-2.7, -2.7, 21.57], [-8.39, -5.29, 21.9], [-1.07, -0.3, 22.06], [-10.22, -8.02, 23.3], [-8.16, -5.11, 23.51], [-2.68, -1.37, 23.65], [-7.98, -3.16, 23.96], [-2.6, -4.94, 24.53], [-2.72, -6.92, 24.51], [-8.05, -6.89, 24.52], [-9.57, -9.6, 25.59], [-6.43, -2.5, 36.43], [-4.82, -2.89, 35.32], [-6.37, -2.67, 33.77], [-4.77, -3.04, 32.42], [-6.36, -2.71, 31.0], [-4.8, -3.03, 29.54], [-6.35, -2.76, 28.16], [-4.78, -3.1, 26.56], [-1.33, -0.56, 36.43], [-7.01, -0.96, 35.32], [-1.26, -0.74, 33.77], [-6.96, -1.11, 32.42], [-1.26, -0.78, 31.02], [-6.94, -1.16, 29.58], [-1.26, -0.67, 28.26], [-7.02, -1.14, 26.83], [-3.88, -1.53, 36.43], [-2.27, -1.93, 35.32], [-3.81, -1.7, 33.77], [-2.22, -2.08, 32.42], [-3.8, -1.73, 31.0], [-2.21, -2.1, 29.53], [-3.86, -1.74, 28.22], [-2.22, -2.03, 26.88], [-4.61, -7.33, 36.43], [-10.29, -7.72, 35.32], [-4.54, -7.5, 33.77], [-10.24, -7.88, 32.42], [-4.54, -7.51, 30.99], [-10.25, -7.8, 29.55], [-4.54, -7.49, 28.1], [-10.21, -7.96, 26.76], [-7.16, -8.29, 36.43], [-5.55, -8.69, 35.32], [-7.1, -8.47, 33.77], [-5.5, -8.84, 32.42], [-7.09, -8.48, 31.0], [-5.5, -8.76, 29.53], [-7.04, -8.49, 28.14], [-5.65, -8.78, 26.45], [-9.71, -9.26, 36.43], [-4.46, 0.01, 35.32], [-9.65, -9.43, 33.77], [-4.4, -0.14, 32.42], [-9.65, -9.45, 31.02], [-4.39, -0.12, 29.59], [-9.64, -9.44, 28.3], [-4.37, -0.21, 26.85], [-6.8, -5.39, 36.43], [-5.19, -5.79, 35.32], [-6.73, -5.57, 33.77], [-5.13, -5.94, 32.42], [-6.72, -5.6, 30.99], [-5.13, -5.93, 29.52], [-6.71, -5.66, 28.16], [-5.1, -5.97, 26.62], [-9.35, -6.36, 36.43], [-7.74, -6.76, 35.32], [-9.28, -6.54, 33.77], [-7.69, -6.91, 32.42], [-9.28, -6.55, 31.0], [-7.67, -6.94, 29.52], [-9.27, -6.51, 28.12], [-7.73, -6.7, 26.58], [-1.69, -3.46, 36.43], [-7.38, -3.86, 35.32], [-1.63, -3.64, 33.77], [-7.32, -4.01, 32.42], [-1.62, -3.66, 31.0], [-7.31, -4.04, 29.48], [-1.62, -3.73, 28.24], [-7.45, -3.42, 25.69], [-4.24, -4.43, 36.43], [-2.64, -4.82, 35.32], [-4.18, -4.6, 33.77], [-2.58, -4.98, 32.42], [-4.18, -4.62, 31.0], [-2.6, -4.97, 29.56], [-4.19, -4.58, 28.09], [-2.41, -4.82, 26.63]], "largest_force_eV_per_A": 0.075}, "notes_on_the_results": {"warnings": ["The Fermi level has reached r²SCAN's own conduction band, whose carriers hold it back, so the barriers are less sure. The edges are read just behind the relaxed atoms.", "The joined cell has rearranged, moving an atom of O in SrV₂O₆ by 1.3 Å, and another search could end elsewhere.", "The crystals have begun to react or mix, and the values include that. These atoms have lost at least half of their shortest bonds to their own crystal, and are bonded to the other: 1 O of SrV₂O₆ (from V to W) and 1 W of WN (from N to O)."]}, "run_times": ["structure search with the learned potential PET-MAD and D3 (188 atoms): 477 s on 16 vCPUs (AMD EPYC).", "r²SCAN+rVV10 potentials and edges of a bulk crystal in our DFT code (36 atoms): 26 s on 16 vCPUs (Intel Xeon).", "HSE06 band edges of a bulk crystal in our DFT code (36 atoms): 17 s on 60 vCPUs (AMD EPYC).", "r²SCAN+rVV10 relaxation of a slab in our DFT code, 3 runs (80 to 188 atoms): 132 to 3,376 s each on 16 vCPUs (Intel Xeon).", "r²SCAN+rVV10 single point of a slab in our DFT code (188 atoms): 1,160 s on 60 vCPUs (Intel Xeon).", "r²SCAN+rVV10 single point of a slab in our DFT code, 2 runs (80 to 108 atoms): 263 to 269 s each on 16 vCPUs (AMD EPYC, Intel Xeon)."]}